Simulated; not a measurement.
{"formula": "Ba2YGaO5", "space_group": "P2_1/c", "property": "elastic stiffness", "method": {"name": "r²SCAN, from the stresses under strains of about 1% with the atoms relaxed, at 0 K", "program": "dft", "known_error": "In our tests of r²SCAN on semiconductors and insulators without moments, the bulk modulus was typically 6% from the measured one (167 crystals), and the shear modulus 4%, mostly too high (57)."}, "notes": ["The constants are the independent ones, in Voigt's notation, with x along a and y in the plane of a and b.", "The first three moduli are a polycrystal's, as Hill's means of Reuss's and Voigt's bounds, and they give the sound speeds and the Debye temperature. The hydrostatic bulk modulus is a single crystal's, in the limit of zero pressure. The minimum conductivity is Cahill's estimate of what vibrations alone would carry in the same solid fully disordered, at high temperature, and isn't the crystal's.", "An elastically stable crystal can still have unstable vibrations.", "The remaining notes are on the crystal's structure and ground state.", "The gap in r²SCAN is typically 20 to 30% too narrow, by our tests."], "structure": {"cell": {"a": 7.773, "b": 6.072, "c": 14.604, "beta": 120.36}, "sites": [["Ba", "4e", 0.1148, 0.2422, 0.1198], ["Ba", "4e", 0.3664, 0.7395, 0.349], ["Y", "4e", 0.1375, 0.2487, 0.3713], ["Ga", "4e", 0.3398, 0.7371, 0.083], ["O", "4e", 0.0252, 0.5461, 0.7727], ["O", "4e", 0.1639, 0.7348, 0.633], ["O", "4e", 0.2561, 0.5456, 0.479], ["O", "4e", 0.2868, 0.0382, 0.5192], ["O", "4e", 0.3905, 0.2351, 0.8246]], "relaxed_in": "r²SCAN", "starting_structure": "a guess, made by putting other elements into another crystal's structure, and relaxing or resizing it with learned potentials"}, "values": {"bulk_modulus_GPa": 81.4, "shear_modulus_GPa": 45.4, "young_modulus_GPa": 115, "poisson_ratio": 0.26, "elastically_stable": true, "elastic_constants_GPa": {"C11": 134, "C12": 43.9, "C13": 55.6, "C22": 184, "C23": 60.3, "C33": 153, "C44": 56.7, "C55": 36.7, "C66": 42.3, "C15": 29.9, "C25": 8.1, "C35": 15.7, "C46": 0.9}, "density_g_per_cm3": 5.73, "hydrostatic_bulk_modulus_GPa": 74.9, "bulk_modulus_bounds_GPa": [74.9, 87.8], "shear_modulus_bounds_GPa": [42.9, 47.9], "universal_anisotropy_index": 0.75, "bulk_over_shear_modulus": 1.79, "young_moduli_along_x_y_z_GPa": [94.7, 155, 119], "linear_compressibilities_along_x_y_z_per_TPa": [6.63, 2.97, 3.75], "longitudinal_sound_speed_km_per_s": 4.97, "transverse_sound_speed_km_per_s": 2.81, "mean_sound_speed_km_per_s": 3.13, "debye_temperature_K": 366, "minimum_lattice_thermal_conductivity_W_per_m_K": 0.91}, "ground_state": {"method": "r²SCAN", "program": "dft", "energy_above_hull_meV_per_atom": 0, "magnetic_order": "none"}, "run_times": {"this_property": ["r²SCAN relaxation in a fixed cell for the elastic constants, 9 runs (36 atoms, 36 k-points): from 30 s (3 steps) to 1.7 min (6 steps) on 16 vCPUs (Intel Xeon), summing to 9.2 min."]}}